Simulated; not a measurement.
{"series": "Single impacts of O at 5 eV on amorphous SiO₂, along the normal, aimed at point 1 of an evenly scattered sequence", "what_changes": "the surface's ending or coverage, and with it the atoms at the aim", "about": "These values are gathered from the members' own records, and the series may have further members that aren't given here. A pair of members is compared in the methods that have both. The methods disagree on it if two put it in opposite orders, each by more than any stated margin, and it's otherwise too close to tell if one is within that margin. Signs are counted likewise. A percentage is null where the mean size is within the margin. Agreement between methods doesn't show that they're right.", "quantities": [{"quantity": "the share of its energy that the projectile takes away, in %", "methods_and_checks": ["Each value is from one trajectory of a neutral atom into a slab at rest, by Born–Oppenheimer dynamics in VASP in the functional that is named. It hasn't been checked against measurements. The periodic cells are small, which can change what leaves and the damage. Such cells were tested against much larger ones with Ar, on a learned potential. Where either cell lost an atom off its top, both lost as many in about 70%. The counts of broken bonds differed by 28% of their mean. Bonds are judged by distance."], "members": [{"member": "a rearranged form of amorphous SiO₂ with F", "note": "In r²SCAN: The O stays, and once relaxed lies 0.9 Å beneath the host's top, bonded to 1 Si and 1 F (1.44 to 1.66 Å). Nothing leaves within 283 fs. Once relaxed, atoms of the slab that have moved by over 1 Å: none. The furthest move is 0.82 Å. Bonds between its remaining atoms that are broken: 1 Si–F. New ones: none. Its own record lists a doubt.", "r²SCAN": 0.0}, {"member": "amorphous SiO₂ with 1.4 free OH per nm²", "note": "In r²SCAN: The O stays, and once relaxed lies 0.2 Å beneath the host's top, bonded to 1 Si and 1 O (1.49 to 1.67 Å). Nothing leaves within 238 fs. Once relaxed, atoms of the slab that have moved by over 1 Å: 1 H (it began 0.5 Å beneath the host's top). The furthest move is 1.51 Å. Bonds between its remaining atoms that are broken: 1 Si–O. New ones: none. Its own record lists a doubt.", "r²SCAN": 0.0}]}, {"quantity": "the projectile's greatest depth beneath the top layer of Si atoms, in Å", "methods_and_checks": ["Each value is from one trajectory of a neutral atom into a slab at rest, by Born–Oppenheimer dynamics in VASP in the functional that is named. It hasn't been checked against measurements. That layer's height is the one above which the slab at rest has about one such atom per 30 Å²."], "members": [{"member": "a rearranged form of amorphous SiO₂ with F", "note": "Its highest Si, which is bonded to 3 O and 1 F, lies 1.1 Å above that layer, and its highest atom of any kind 2.3 Å. Its own record lists a doubt.", "r²SCAN": 0.01}, {"member": "amorphous SiO₂ with 1.4 free OH per nm²", "note": "Its highest Si, which is bonded to 4 O, lies 0.7 Å above that layer, and its highest atom of any kind 1.8 Å. Its own record lists a doubt.", "r²SCAN": -0.54}]}, {"quantity": "the greatest kinetic energy of any of the slab's atoms, in eV", "methods_and_checks": ["Each value is from one trajectory of a neutral atom into a slab at rest, by Born–Oppenheimer dynamics in VASP in the functional that is named. It hasn't been checked against measurements."], "members": [{"member": "a rearranged form of amorphous SiO₂ with F", "note": "Its own record lists a doubt.", "r²SCAN": 1.6}, {"member": "amorphous SiO₂ with 1.4 free OH per nm²", "note": "Its own record lists a doubt.", "r²SCAN": 3.27}]}, {"quantity": "the potential energy at the step with the greatest force on the projectile, in eV", "methods_and_checks": ["Single points in VASP on structures from one r²SCAN trajectory for each member, counted from the slab at rest and the projectile far away. All the methods share those structures, and what an impact leaves is partly chance, so their agreement doesn't make a jump between members a trend. No such energy has been checked against a measurement."], "members": [{"member": "a rearranged form of amorphous SiO₂ with F", "note": "Its own record lists a doubt.", "r²SCAN": 3.63, "r²SCAN+rVV10": 3.51, "PBEsol": 2.58, "RPBE": 3.67}, {"member": "amorphous SiO₂ with 1.4 free OH per nm²", "note": "Its own record lists a doubt.", "r²SCAN": 1.83, "r²SCAN+rVV10": 1.77, "PBEsol": 1.0, "RPBE": 2.01}], "agreement": {"margin": 0.2, "all methods": {"on_each_member's_sign": {"agree": 2, "disagree": 0}, "on_each_pair's_order": {"agree": 1, "disagree": 0}}, "r²SCAN+rVV10 against r²SCAN": {"on_each_member's_sign": {"agree": 2, "disagree": 0}, "on_each_pair's_order": {"agree": 1, "disagree": 0}, "mean_difference": -0.09, "mean_absolute_difference_as_percent_of_the_mean_size": 3.3, "mean_absolute_difference_in_changes_between_members_as_percent_of_their_mean_size": 3.3}, "PBEsol against r²SCAN": {"on_each_member's_sign": {"agree": 2, "disagree": 0}, "on_each_pair's_order": {"agree": 1, "disagree": 0}, "mean_difference": -0.94, "mean_absolute_difference_as_percent_of_the_mean_size": 34.4, "mean_absolute_difference_in_changes_between_members_as_percent_of_their_mean_size": 12.2}, "RPBE against r²SCAN": {"on_each_member's_sign": {"agree": 2, "disagree": 0}, "on_each_pair's_order": {"agree": 1, "disagree": 0}, "mean_difference": 0.11, "mean_absolute_difference_as_percent_of_the_mean_size": 4.0, "mean_absolute_difference_in_changes_between_members_as_percent_of_their_mean_size": 7.8}}}, {"quantity": "the lasting energy of the relaxed slab and of all that left it, in eV", "methods_and_checks": ["Single points in VASP on structures from one r²SCAN trajectory for each member, counted from the slab at rest and the projectile far away. All the methods share those structures, and what an impact leaves is partly chance, so their agreement doesn't make a jump between members a trend. No such energy has been checked against a measurement. The periodic cells are small, which can change what leaves and the damage. Such cells were tested against much larger ones with Ar, on a learned potential. Where either cell lost an atom off its top, both lost as many in about 70%. The counts of broken bonds differed by 28% of their mean. Bonds are judged by distance."], "members": [{"member": "a rearranged form of amorphous SiO₂ with F", "note": "Its own record lists a doubt.", "r²SCAN": -0.23, "r²SCAN+rVV10": -0.29, "PBEsol": -0.96, "RPBE": -0.24}, {"member": "amorphous SiO₂ with 1.4 free OH per nm²", "note": "Its own record lists a doubt.", "r²SCAN": -2.33, "r²SCAN+rVV10": -2.4, "PBEsol": -2.89, "RPBE": -2.11}], "agreement": {"margin": 0.3, "all methods": {"on_each_member's_sign": {"agree": 1, "disagree": 0, "too_close_to_tell": 1}, "on_each_pair's_order": {"agree": 1, "disagree": 0}}, "r²SCAN+rVV10 against r²SCAN": {"on_each_member's_sign": {"agree": 1, "disagree": 0, "too_close_to_tell": 1}, "on_each_pair's_order": {"agree": 1, "disagree": 0}, "mean_difference": -0.065, "mean_absolute_difference_as_percent_of_the_mean_size": 5.1, "mean_absolute_difference_in_changes_between_members_as_percent_of_their_mean_size": 0.5}, "PBEsol against r²SCAN": {"on_each_member's_sign": {"agree": 1, "disagree": 0, "too_close_to_tell": 1}, "on_each_pair's_order": {"agree": 1, "disagree": 0}, "mean_difference": -0.645, "mean_absolute_difference_as_percent_of_the_mean_size": 50.4, "mean_absolute_difference_in_changes_between_members_as_percent_of_their_mean_size": 8.1}, "RPBE against r²SCAN": {"on_each_member's_sign": {"agree": 1, "disagree": 0, "too_close_to_tell": 1}, "on_each_pair's_order": {"agree": 1, "disagree": 0}, "mean_difference": 0.105, "mean_absolute_difference_as_percent_of_the_mean_size": 9.0, "mean_absolute_difference_in_changes_between_members_as_percent_of_their_mean_size": 11.0}}}]}